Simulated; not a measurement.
{"material": "Pnma La₂S₃(100) on I4/m Ga₂Te₅(101)", "family": "junctions of semiconductors and insulators", "design": {"substrate": "Ga2Te5", "film": "La2S3", "fit": 1}, "method": "Our DFT code. r²SCAN+rVV10 with PAW at 480 eV and a dipole correction, on two stoichiometric slabs that meet at one interface, in vacuum. A metal's slab is about 12 Å thick, and another's about 18 to 22 Å, or less in the densest crystals. The learned potential PET-MAD, with D3, thins the strained film, relaxes each slab's far face, and searches the placings of a few stored endings. It moves a magnetic metal, and some other magnets, only as a whole, and those thin as a usual metal does. For up to three pairs of endings, DFT then relaxes up to 6 Å on each side of the interface, with the rest of the film rigid, and the same atoms of each slab alone. The values are those of the pair with the highest work of separation less the cost of its two cuts, which is the potential's less what the bare slabs gain in DFT. Band edges are the unstrained bulk crystals' in HSE06, plus spin–orbit shifts from r²SCAN in VASP where an element is as heavy as Cu (in a magnet, only with Se, Br, Te or I). They are lined up by the atoms' potentials in each slab's middle, and followed to the interface along any field there. Where a metal's carriers enter r²SCAN's own bands, they are read just behind the relaxed atoms. The crystals were relaxed once beforehand in VASP's r²SCAN+rVV10, and PET-MAD ranked their faces.", "check_against_measurements": {"summary": "The valence offsets were compared with published measurements on 103 pairs, whatever face was measured, and the conduction offsets on 40, many of them derived from measured gaps. They were 0.91 and 0.93 eV off (root mean square). Half of the valence offsets were within 0.38 eV, but 19 missed by over 1 eV, and the worst by 3.9 eV. Sorted afterwards, those with a face that is said to be made neutral by a partly filled plane, or with a warning of a field, did no better than predicting no change, and those with a gap of over 6 eV were about 1.2 eV off. The work and the dipole are unchecked. About a fifth of the library was added after this comparison: most of its magnets, ordered alloys and semimetals, every crystal of over 24 atoms, and those with Pr, Nd or a noble gas.", "properties": {"valence offset": {"bar": "missed, with a mean error in a change of 0.92 eV, against a bar of 0.35 and 1.76 for predicting no change", "least_change_taken_as_resolved": "0.95 eV"}, "conduction offset": {"bar": "missed, with a mean error in a change of 0.70 eV, against a bar of 0.35 and 1.42 for predicting no change", "least_change_taken_as_resolved": "0.95 eV"}}}, "no_result": "The band edges of bulk La₂S₃ couldn't be calculated, so no DFT was run on the interface. The electrons did not reach self-consistency.", "run_times": ["r²SCAN+rVV10 potentials and edges of a bulk crystal in our DFT code, 2 runs (7 to 20 atoms): 7 to 9 s each on 16 vCPUs (AMD EPYC, Intel Xeon).", "HSE06 band edges of a bulk crystal in our DFT code (7 atoms): 8 s on 16 vCPUs (AMD EPYC).", "HSE06 band edges of a bulk crystal in our DFT code (20 atoms): 6 s on 60 vCPUs (AMD EPYC).", "structure search with the learned potential PET-MAD and D3 (225 atoms): 414 s on 16 vCPUs (AMD EPYC)."]}